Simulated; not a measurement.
{"series": "The (111) films of Ag (fcc), with O on the upper face", "what_changes": "the thickness", "about": "These values are gathered from the members' own records, and the series may have further members that aren't given here. A pair of members is compared in the methods that have both. The methods disagree on it if two put it in opposite orders, each by more than any stated margin, and it's otherwise too close to tell if one is within that margin. Signs are counted likewise. A percentage is null where the mean size is within the margin. Agreement between methods doesn't show that they're right.", "quantities": [{"quantity": "the ballistic conductance per area along [10-1], in 1/(fΩ m²)", "methods_and_checks": ["Plane-wave DFT in VASP, for perfect, free-standing cuts through the crystal, relaxed in r²SCAN, and scaled to each other method's lattice. The cover has one atom in every 2 repeats of the bare film, or 6.9 per nm². It's perfectly ordered, so it changes the bands but scatters nothing. Its atoms lie 2.9 Å apart, in rows that are 5.0 Å apart and run at 60° to [10-1] and 30° to [1-21]. Sizes are nominal. The ballistic conductance counts the open channels at 300 K, and isn't a resistivity. It hasn't been checked against measurements."], "members": [{"member": "0.71 nm, of Ag6O", "note": "It has moments in r²SCAN, unlike the bulk in these runs. r²SCAN tends to overestimate a metal's moments, so they may be too large or spurious.", "r²SCAN": 0.505, "PBEsol": 0.527, "RPBE": 0.487}, {"member": "1.19 nm, of Ag10O", "note": "It has moments in r²SCAN, unlike the bulk in these runs. r²SCAN tends to overestimate a metal's moments, so they may be too large or spurious.", "r²SCAN": 0.597, "PBEsol": 0.623, "RPBE": 0.57}], "agreement": {"margin": 0.03, "all methods": {"on_each_member's_sign": {"agree": 2, "disagree": 0}, "on_each_pair's_order": {"agree": 1, "disagree": 0}}, "PBEsol against r²SCAN": {"on_each_member's_sign": {"agree": 2, "disagree": 0}, "on_each_pair's_order": {"agree": 1, "disagree": 0}, "mean_difference": 0.024, "mean_absolute_difference_as_percent_of_the_mean_size": 4.4, "mean_absolute_difference_in_changes_between_members_as_percent_of_their_mean_size": 4.3}, "RPBE against r²SCAN": {"on_each_member's_sign": {"agree": 2, "disagree": 0}, "on_each_pair's_order": {"agree": 1, "disagree": 0}, "mean_difference": -0.0225, "mean_absolute_difference_as_percent_of_the_mean_size": 4.1, "mean_absolute_difference_in_changes_between_members_as_percent_of_their_mean_size": 9.8}}}, {"quantity": "the ballistic conductance per area along [1-21], in 1/(fΩ m²)", "methods_and_checks": ["Plane-wave DFT in VASP, for perfect, free-standing cuts through the crystal, relaxed in r²SCAN, and scaled to each other method's lattice. The cover has one atom in every 2 repeats of the bare film, or 6.9 per nm². It's perfectly ordered, so it changes the bands but scatters nothing. Its atoms lie 2.9 Å apart, in rows that are 5.0 Å apart and run at 60° to [10-1] and 30° to [1-21]. Sizes are nominal. The ballistic conductance counts the open channels at 300 K, and isn't a resistivity. It hasn't been checked against measurements."], "members": [{"member": "0.71 nm, of Ag6O", "note": "It has moments in r²SCAN, unlike the bulk in these runs. r²SCAN tends to overestimate a metal's moments, so they may be too large or spurious.", "r²SCAN": 0.587, "PBEsol": 0.626, "RPBE": 0.565}, {"member": "1.19 nm, of Ag10O", "note": "It has moments in r²SCAN, unlike the bulk in these runs. r²SCAN tends to overestimate a metal's moments, so they may be too large or spurious.", "r²SCAN": 0.665, "PBEsol": 0.678, "RPBE": 0.636}], "agreement": {"margin": 0.03, "all methods": {"on_each_member's_sign": {"agree": 2, "disagree": 0}, "on_each_pair's_order": {"agree": 1, "disagree": 0}}, "PBEsol against r²SCAN": {"on_each_member's_sign": {"agree": 2, "disagree": 0}, "on_each_pair's_order": {"agree": 1, "disagree": 0}, "mean_difference": 0.026, "mean_absolute_difference_as_percent_of_the_mean_size": 4.2, "mean_absolute_difference_in_changes_between_members_as_percent_of_their_mean_size": 33.3}, "RPBE against r²SCAN": {"on_each_member's_sign": {"agree": 2, "disagree": 0}, "on_each_pair's_order": {"agree": 1, "disagree": 0}, "mean_difference": -0.0255, "mean_absolute_difference_as_percent_of_the_mean_size": 4.1, "mean_absolute_difference_in_changes_between_members_as_percent_of_their_mean_size": 9.0}}}, {"quantity": "the adsorption energy over half a molecule, in eV", "methods_and_checks": ["Plane-wave DFT in VASP, for perfect, free-standing cuts through the crystal, relaxed in r²SCAN, and scaled to each other method's lattice. The cover has one atom in every 2 repeats of the bare film, or 6.9 per nm². It's perfectly ordered, so it changes the bands but scatters nothing. Its atoms lie 2.9 Å apart, in rows that are 5.0 Å apart and run at 60° to [10-1] and 30° to [1-21]. Sizes are nominal. The ballistic conductance counts the open channels at 300 K, and isn't a resistivity. It hasn't been checked against measurements."], "members": [{"member": "0.71 nm, of Ag6O", "note": "It has moments in r²SCAN, unlike the bulk in these runs. r²SCAN tends to overestimate a metal's moments, so they may be too large or spurious.", "r²SCAN": -0.06, "PBEsol": -0.06, "RPBE": 0.26}, {"member": "1.19 nm, of Ag10O", "note": "It has moments in r²SCAN, unlike the bulk in these runs. r²SCAN tends to overestimate a metal's moments, so they may be too large or spurious.", "r²SCAN": -0.09, "PBEsol": -0.09, "RPBE": 0.22}], "agreement": {"margin": 0.03, "all methods": {"on_each_member's_sign": {"agree": 0, "disagree": 2}, "on_each_pair's_order": {"agree": 0, "disagree": 0, "too_close_to_tell": 1}}, "PBEsol against r²SCAN": {"on_each_member's_sign": {"agree": 2, "disagree": 0}, "on_each_pair's_order": {"agree": 0, "disagree": 0, "too_close_to_tell": 1}, "mean_difference": 0.0, "mean_absolute_difference_as_percent_of_the_mean_size": 0.0, "mean_absolute_difference_in_changes_between_members_as_percent_of_their_mean_size": null}, "RPBE against r²SCAN": {"on_each_member's_sign": {"agree": 0, "disagree": 2}, "on_each_pair's_order": {"agree": 0, "disagree": 0, "too_close_to_tell": 1}, "mean_difference": 0.315, "mean_absolute_difference_as_percent_of_the_mean_size": 420.0, "mean_absolute_difference_in_changes_between_members_as_percent_of_their_mean_size": null}}}]}